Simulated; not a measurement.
{"formula": "Fr3PaSe4", "space_group": "Cmmm", "property": "Bader charges", "method": {"name": "r²SCAN+rVV10, with Bader's analysis of the density", "program": "our DFT code", "known_error": "In our tests on over 100 crystals, our DFT code's and VASP's mean charges of an element differed by 0.01 e in the median, and by about 0.3 e at most, in perchlorates, where our DFT code's match a calculation with all the electrons."}, "notes": ["Sites are numbered by element in the order of the structure's list, and are given only where an element's atoms differ by 0.05 e or more.", "A Bader charge is not an oxidation state: in a salt it's usually smaller, and in an alloy it also counts how the atoms share the space.", "Our own script averages the atoms' charges, and gives any maximum of the density on a bond between two like atoms of a non-metal or metalloid to those atoms.", "The values leave out spin–orbit coupling.", "The remaining notes are on the crystal's structure and ground state.", "Nearly all the compounds of Fr from which the hull is built are copies of like elements' compounds, so a missing competing phase is likelier than usual.", "Few compounds of Pa have been made, so a missing competing phase is likelier than usual.", "The gap in r²SCAN+rVV10 is typically 20 to 30% too narrow, by our tests.", "With spin–orbit coupling a gap in r²SCAN+rVV10 is usually too narrow, so it needn't be nearer the real one than the gap without."], "values": {"mean_charges_e": {"Fr": 0.78, "Pa": 2.18, "Se": -1.13}, "charges_of_unlike_sites_e": {"Fr1": 0.82, "Fr2": 0.76, "Se1": -1.17, "Se2": -1.09}, "mean_basin_volumes_Å3": {"Fr": 45.6, "Pa": 21.1, "Se": 40.5}}, "structure": {"cell": {"a": 10.163, "b": 14.333, "c": 4.441}, "sites": [["Fr", "2a", 0, 0, 0], ["Fr", "4f", 0.25, 0.25, 0.5], ["Pa", "2b", 0.5, 0, 0], ["Se", "4h", 0.3143, 0, 0.5], ["Se", "4i", 0, 0.3143, 0]], "relaxed_in": "r²SCAN+rVV10", "starting_structure": "a guess, made by putting other elements into another crystal's structure, with its cell estimated from like compounds, by learned potentials and a fit to DFT's volumes"}, "ground_state": {"method": "r²SCAN+rVV10", "program": "our DFT code", "energy_above_hull_meV_per_atom": 0, "magnetic_order": "none"}, "run_times": {"this_property": ["Our DFT code, r²SCAN+rVV10 single point with Bader charges (8 atoms, 120 k-points): 54 s on 4 vCPUs (Intel Xeon)."]}}